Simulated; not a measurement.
{"material": "I-42m Cu₂CdGeTe₄(001) on Fd-3m Ge(100)", "family": "junctions of semiconductors and insulators", "design": {"substrate": "Ge", "film": "Cu2CdGeTe4", "fit": 1}, "method": "One abrupt interface between two stoichiometric slabs in vacuum, at 0 K, with the film strained to the substrate. Indices are on the axes of each space group's standard setting. Each crystal was relaxed beforehand in r²SCAN+rVV10 in VASP. The learned potential PET-MAD ranked its faces and endings, and with D3 chose the arrangement, and but for magnetic metals and some other magnets set the film's thinning and inner displacements and each slab's far face, which DFT holds as they are. r²SCAN+rVV10 in our DFT code (PAW, 480 eV, dipole correction) relaxed up to 6 Å on each side of the interface, and the same atoms of each slab alone, for up to three pairs of endings. The values are those of the pair with the highest work of separation less the cost of its two cuts, which is the potential's less what the bare slabs gain in DFT. Band edges are those of the unstrained bulk crystals in HSE06, plus any spin–orbit shift from r²SCAN in VASP, lined up by the atoms' potentials in each slab's middle, and followed to the interface along any field there.", "check_against_measurements": {"summary": "The valence offsets were compared with published measurements on 103 pairs, whatever face was measured, and the conduction offsets on 40, many of them derived from measured gaps. They were 0.91 and 0.93 eV off (root mean square). Half of the valence offsets were within 0.38 eV, but 19 missed by over 1 eV, and the worst by 3.9 eV. Sorted afterwards, those with a face that is said to be made neutral by a partly filled plane, or with a warning of a field, did no better than predicting no change, and those with a gap of over 6 eV were about 1.2 eV off. The work and the dipole are unchecked. About a fifth of the library was added after this comparison: most of its magnets, ordered alloys and semimetals, every crystal of over 24 atoms, and those with Pr, Nd or a noble gas.", "properties": {"valence offset": {"bar": "missed, with a mean error in a change of 0.92 eV, against a bar of 0.35 and 1.76 for predicting no change", "least_change_taken_as_resolved": "0.95 eV"}, "conduction offset": {"bar": "missed, with a mean error in a change of 0.70 eV, against a bar of 0.35 and 1.42 for predicting no change", "least_change_taken_as_resolved": "0.95 eV"}}}, "warnings": ["Spin–orbit coupling may close or invert Cu₂CdGeTe₄'s gap, which these edges don't allow for, so they may be out by a few tenths of an eV.", "Nothing tests how far the two crystals would react in time, or whether this interface could be grown. Other faces, endings or oxygen contents can give very different values."], "caution": "Some of these results are doubtful; see the notes after them.", "substrate": {"formula": "Ge", "space_group": "Fd-3m", "lattice_lengths_A": [5.658, 5.658, 5.658], "face": "(100)", "cells_in_the_ending": 1, "outer_planes_before_relaxing": "Ge, Ge at 1.4 Å, Ge at 2.8 Å", "hse06_gap_eV": 0.67, "r2scan_rvv10_gap_without_spin_orbit_coupling_eV": 0.44, "spin_orbit_coupling_included": true, "bare_ionisation_energy_eV": 4.46, "bare_electron_affinity_eV": 3.79}, "film": {"formula": "Cu2CdGeTe4", "space_group": "I-42m", "lattice_lengths_A": [6.153, 6.153, 11.938], "face": "(001)", "cells_in_the_ending": 1, "outer_planes_before_relaxing": "Cu, Te₂ at 1.3 Å, CdGe at 3.0 Å (the cut goes through a plane of Cu₂, and leaves it partly filled, with Cu)", "on_the_relaxed_bare_face": "each element's outermost atom lies at a depth of 0.0 Å for Cu, 0.0 Å for Te, 1.6 Å for Cd and 1.7 Å for Ge", "note": "The lattice lengths are the unstrained crystal's, and the bare levels the strained film's.", "hse06_gap_eV": 0.53, "r2scan_rvv10_gap_without_spin_orbit_coupling_eV": 0.16, "spin_orbit_coupling_included": true, "bare_ionisation_energy_eV": 4.9, "bare_electron_affinity_eV": 4.37}, "fit": "2 cells of Cu₂CdGeTe₄(001) on 5 of Ge(100), with [110] along [01-3], in 80.0 Å² and 154 atoms; the film is strained by +2.8% and +2.8% in the plane and −3.9% along its normal", "values": {"valence_offset_eV": -0.32, "conduction_offset_eV": -0.47, "work_of_separation_J_per_m2": 0.88, "shortest_distance_across_A": 2.36, "interface_dipole_eV": 0.12, "alignment": "staggered (type II), with the lower conduction edge in Cu₂CdGeTe₄ and the higher valence edge in Ge"}, "standard_errors": {}, "definitions": {"valence_offset_eV": "The film's valence edge less the substrate's.", "conduction_offset_eV": "The film's conduction edge less the substrate's.", "work_of_separation_J_per_m2": "The energy to part the interface into two relaxed slabs, with the film still strained.", "shortest_distance_across_A": "The shortest distance between an atom of the substrate and one of the film.", "interface_dipole_eV": "How far joining raises the film's levels against the substrate's, from where a common vacuum level puts them."}, "search": ["the learned potential PET-MAD, with D3's dispersion, relaxed 32 placings, and has a work of separation of 0.94 J/m² for this one", "Ge ends, before relaxing and in one cell of its face, in Ge, Ge at 1.4 Å, Ge at 2.8 Å", "Cu₂CdGeTe₄ ends, before relaxing and in one cell of its face, in Cu, Te₂ at 1.3 Å, CdGe at 3.0 Å (the cut goes through a plane of Cu₂, and leaves it partly filled, with Cu)", "the far face of Ge, away from the interface, is capped with hydrogen, which the count of atoms includes"], "other_endings": [], "bonding": "shortest distance across 2.36 Å (Cu–Ge, the film's atom first); contacts within 1.17 times their covalent radii and 0.7 Å of both atoms' shortest: Cu–Ge 3.7 per nm² at 2.36–2.45 Å, Te–Ge 3.7 per nm² at 2.62–2.97 Å", "structure": {"cell_A": [[4.001, 8.002, 0.0], [-8.002, 4.001, 0.0], [0.0, 0.0, 60.48]], "symbols": "Ge Ge Ge Ge Ge Ge Ge Ge Ge Ge Ge Ge Ge Ge Ge Ge H H Ge Ge Ge Ge Ge Ge Ge Ge Ge Ge Ge Ge Ge Ge Ge Ge H H Ge Ge Ge Ge Ge Ge Ge Ge Ge Ge Ge Ge Ge Ge Ge Ge H H Ge Ge Ge Ge Ge Ge Ge Ge Ge Ge Ge Ge Ge Ge Ge Ge H H Ge Ge Ge Ge Ge Ge Ge Ge Ge Ge Ge Ge Ge Ge Ge Ge H H Cu Te Te Cd Ge Te Te Cu Cu Te Te Cd Ge Te Te Cu Cu Te Te Cd Ge Te Te Cu Cu Te Te Cd Ge Te Te Cu Cu Te Te Cd Ge Te Te Cu Cu Te Te Cd Ge Te Te Cu Cu Te Te Cd Ge Te Te Cu Cu Te Te Cd Ge Te Te Cu", "substrate_atoms": 90, "positions_from_the_learned_potential_A": [[-4.0, 6.01, 8.76], [-4.0, 4.01, 10.14], [-2.0, 4.01, 11.55], [-2.0, 6.01, 12.97], [-4.0, 6.0, 14.39], [-4.0, 8.0, 15.8], [-2.0, 8.0, 17.22], [-2.0, 6.0, 18.63], [-4.0, 6.0, 20.05], [-4.0, 4.0, 21.46], [-2.0, 4.0, 22.87], [-2.0, 6.0, 24.29], [-4.0, 5.91, 25.68], [-4.03, 3.9, 27.16], [-2.02, 4.01, 28.59], [-2.89, 6.06, 29.76], [-2.81, 6.02, 7.82], [-5.19, 6.01, 7.82], [-4.0, 10.01, 8.76], [-4.0, 8.01, 10.14], [-2.0, 8.01, 11.55], [-2.0, 10.01, 12.97], [-4.0, 10.0, 14.39], [-4.0, 12.0, 15.8], [-6.0, 4.0, 17.22], [-2.0, 10.0, 18.63], [-4.0, 10.0, 20.05], [-4.0, 8.0, 21.46], [-2.0, 8.0, 22.87], [-2.0, 10.0, 24.29], [-4.0, 10.08, 25.67], [-3.99, 8.0, 26.9], [-2.16, 8.06, 28.5], [-2.65, 9.93, 30.04], [-2.81, 10.02, 7.82], [2.81, 6.01, 7.82], [0.01, 2.01, 8.76], [0.0, 0.01, 10.14], [-6.0, 4.01, 11.55], [-6.0, 6.01, 12.97], [-0.0, 2.0, 14.39], [-0.0, 4.0, 15.8], [-6.0, 8.0, 17.22], [-6.0, 6.0, 18.63], [0.0, 2.0, 20.05], [0.0, 0.0, 21.46], [-6.0, 4.0, 22.87], [-6.0, 6.0, 24.29], [-0.01, 2.05, 25.73], [-0.03, 0.05, 27.18], [-6.03, 3.93, 28.63], [-5.48, 5.99, 29.88], [-6.81, 6.02, 7.82], [-1.19, 2.01, 7.82], [0.01, 6.01, 8.76], [0.0, 4.01, 10.14], [-6.0, 8.01, 11.55], [2.0, 6.01, 12.97], [-0.0, 6.0, 14.39], [-0.0, 8.0, 15.8], [2.0, 8.0, 17.22], [2.0, 6.0, 18.63], [0.0, 6.0, 20.05], [-0.0, 4.0, 21.46], [-6.0, 8.0, 22.87], [2.0, 6.0, 24.29], [0.01, 6.04, 25.73], [-0.01, 4.07, 27.16], [-5.89, 7.92, 28.39], [2.76, 5.86, 29.79], [1.19, 6.02, 7.82], [-1.19, 6.01, 7.82], [-4.0, 2.01, 8.76], [0.0, 8.01, 10.14], [2.0, 8.01, 11.55], [-2.0, 2.0, 12.97], [-0.0, 10.0, 14.39], [-4.0, 4.0, 15.8], [-2.0, 4.0, 17.22], [-2.0, 2.0, 18.63], [-4.0, 2.0, 20.05], [-0.0, 8.0, 21.46], [2.0, 8.0, 22.87], [-2.0, 2.0, 24.29], [0.01, 9.92, 25.73], [-0.0, 7.97, 27.28], [2.03, 8.04, 28.74], [-1.47, 2.12, 30.07], [-2.81, 2.02, 7.82], [-1.19, 10.01, 7.82], [2.59, 6.37, 52.66], [-5.49, 5.63, 52.65], [-3.33, 9.13, 52.65], [-6.41, 3.38, 51.1], [-2.41, 1.38, 51.01], [-4.3, 2.33, 49.44], [-0.52, 0.43, 49.44], [0.59, 2.38, 48.17], [2.59, 6.38, 48.18], [-3.35, 9.5, 46.9], [-5.48, 5.26, 46.9], [-2.41, 1.37, 45.31], [-6.41, 3.38, 45.31], [-0.28, 0.32, 43.71], [-4.53, 2.44, 43.71], [2.59, 6.38, 42.44], [0.59, 2.38, 42.44], [-5.35, 5.5, 41.17], [-3.48, 9.26, 41.17], [-6.41, 3.37, 39.57], [-2.41, 1.38, 39.57], [-4.28, 2.32, 37.97], [-0.53, 0.44, 37.98], [0.59, 2.38, 36.7], [2.59, 6.38, 36.7], [-3.41, 9.43, 35.47], [-5.49, 5.13, 35.35], [-2.18, 1.42, 33.89], [-2.19, 11.03, 33.71], [-0.2, 0.12, 32.43], [-3.37, 2.79, 31.75], [-1.45, 9.38, 32.01], [-3.42, 4.37, 52.66], [0.51, 7.63, 52.65], [-1.33, 3.13, 52.65], [-0.41, 5.38, 51.1], [-4.41, 7.38, 51.01], [1.7, 4.34, 49.44], [-2.52, 6.43, 49.44], [-1.41, 8.38, 48.17], [-3.41, 4.38, 48.18], [-1.35, 3.5, 46.9], [0.53, 7.26, 46.9], [-4.41, 7.38, 45.31], [-0.41, 5.38, 45.31], [-2.28, 6.32, 43.71], [1.47, 4.44, 43.71], [-3.41, 4.38, 42.44], [-1.41, 8.38, 42.44], [0.65, 7.5, 41.17], [-1.47, 3.26, 41.17], [-0.41, 5.38, 39.57], [-4.41, 7.38, 39.57], [1.72, 4.32, 37.97], [-2.53, 6.44, 37.98], [-1.41, 8.38, 36.7], [-3.41, 4.38, 36.7], [-1.29, 3.63, 35.46], [0.57, 7.38, 35.44], [-4.53, 7.35, 33.86], [-0.33, 5.51, 33.82], [-2.1, 6.9, 32.27], [1.45, 4.51, 32.08], [0.62, 2.23, 31.3]], "relaxed_positions_A": [[-4.0, 6.01, 8.76], [-4.0, 4.01, 10.14], [-2.0, 4.01, 11.55], [-2.0, 6.01, 12.97], [-4.0, 6.0, 14.39], [-4.0, 8.0, 15.8], [-2.0, 8.0, 17.22], [-2.0, 6.0, 18.63], [-4.0, 6.0, 20.05], [-4.0, 4.0, 21.46], [-2.0, 4.0, 22.87], [-2.0, 6.0, 24.29], [-4.01, 5.92, 25.68], [-4.01, 3.92, 27.15], [-1.98, 4.03, 28.57], [-2.84, 6.06, 29.75], [-2.81, 6.02, 7.82], [-5.19, 6.01, 7.82], [-4.0, 10.01, 8.76], [-4.0, 8.01, 10.14], [-2.0, 8.01, 11.55], [-2.0, 10.01, 12.97], [-4.0, 10.0, 14.39], [-4.0, 12.0, 15.8], [-6.0, 4.0, 17.22], [-2.0, 10.0, 18.63], [-4.0, 10.0, 20.05], [-4.0, 8.0, 21.46], [-2.0, 8.0, 22.87], [-2.0, 10.0, 24.29], [-4.0, 10.07, 25.68], [-3.98, 8.0, 26.92], [-2.13, 8.06, 28.49], [-2.65, 9.95, 30.0], [-2.81, 10.02, 7.82], [2.81, 6.01, 7.82], [0.01, 2.01, 8.76], [0.0, 0.01, 10.14], [-6.0, 4.01, 11.55], [-6.0, 6.01, 12.97], [0.0, 2.0, 14.39], [0.0, 4.0, 15.8], [-6.0, 8.0, 17.22], [-6.0, 6.0, 18.63], [0.0, 2.0, 20.05], [0.0, 0.0, 21.46], [-6.0, 4.0, 22.87], [-6.0, 6.0, 24.29], [-0.02, 2.04, 25.72], [-0.03, 0.05, 27.17], [-6.03, 3.91, 28.59], [-5.41, 5.94, 29.86], [-6.81, 6.02, 7.82], [-1.19, 2.01, 7.82], [0.01, 6.01, 8.76], [0.0, 4.01, 10.14], [-6.0, 8.01, 11.55], [2.0, 6.01, 12.97], [0.0, 6.0, 14.39], [0.0, 8.0, 15.8], [2.0, 8.0, 17.22], [2.0, 6.0, 18.63], [0.0, 6.0, 20.05], [0.0, 4.0, 21.46], [-6.0, 8.0, 22.87], [2.0, 6.0, 24.29], [0.01, 6.04, 25.72], [0.01, 4.06, 27.14], [-5.9, 7.9, 28.41], [2.79, 5.88, 29.74], [1.19, 6.02, 7.82], [-1.19, 6.01, 7.82], [-4.0, 2.01, 8.76], [0.0, 8.01, 10.14], [2.0, 8.01, 11.55], [-2.0, 2.0, 12.97], [0.0, 10.0, 14.39], [-4.0, 4.0, 15.8], [-2.0, 4.0, 17.22], [-2.0, 2.0, 18.63], [-4.0, 2.0, 20.05], [0.0, 8.0, 21.46], [2.0, 8.0, 22.87], [-2.0, 2.0, 24.29], [0.01, 9.94, 25.73], [0.0, 7.98, 27.25], [2.02, 8.04, 28.72], [-1.5, 2.12, 30.04], [-2.81, 2.02, 7.82], [-1.19, 10.01, 7.82], [2.57, 6.37, 52.64], [-5.5, 5.62, 52.63], [-3.34, 9.13, 52.62], [-6.42, 3.38, 51.08], [-2.42, 1.37, 50.99], [-4.31, 2.33, 49.41], [-0.53, 0.43, 49.41], [0.58, 2.38, 48.15], [2.58, 6.38, 48.15], [-3.36, 9.5, 46.88], [-5.49, 5.25, 46.88], [-2.42, 1.37, 45.28], [-6.42, 3.37, 45.28], [-0.29, 0.31, 43.68], [-4.54, 2.44, 43.69], [2.58, 6.38, 42.41], [0.58, 2.38, 42.42], [-5.37, 5.5, 41.14], [-3.49, 9.25, 41.14], [-6.42, 3.37, 39.55], [-2.42, 1.37, 39.54], [-4.29, 2.31, 37.95], [-0.54, 0.44, 37.95], [0.58, 2.38, 36.68], [2.58, 6.38, 36.68], [-3.42, 9.45, 35.46], [-5.51, 5.13, 35.33], [-2.23, 1.42, 33.86], [-2.18, 11.02, 33.68], [-0.2, 0.09, 32.39], [-3.38, 2.82, 31.71], [-1.43, 9.4, 31.95], [-3.43, 4.37, 52.64], [0.5, 7.62, 52.63], [-1.34, 3.12, 52.62], [-0.42, 5.38, 51.08], [-4.42, 7.38, 50.99], [1.69, 4.33, 49.41], [-2.53, 6.43, 49.41], [-1.42, 8.38, 48.15], [-3.42, 4.38, 48.15], [-1.36, 3.5, 46.88], [0.51, 7.25, 46.88], [-4.42, 7.37, 45.28], [-0.42, 5.37, 45.28], [-2.29, 6.32, 43.68], [1.46, 4.44, 43.69], [-3.42, 4.38, 42.41], [-1.42, 8.38, 42.42], [0.64, 7.5, 41.14], [-1.49, 3.25, 41.14], [-0.42, 5.37, 39.55], [-4.42, 7.38, 39.54], [1.71, 4.32, 37.95], [-2.54, 6.44, 37.95], [-1.42, 8.38, 36.68], [-3.42, 4.38, 36.68], [-1.29, 3.63, 35.42], [0.56, 7.36, 35.4], [-4.52, 7.34, 33.88], [-0.34, 5.5, 33.72], [-2.12, 6.96, 32.24], [1.51, 4.46, 32.01], [0.63, 2.17, 31.24]], "largest_force_eV_per_A": 0.027}, "notes_on_the_results": {"known_limit": "Our DFT code often warns that a k-mesh, which is shifted off Γ, lacks the crystal's symmetry. For 107 bulk crystals with that warning, the HSE06 gaps were within 0.1 eV of VASP's. Its effect on the slabs is untested. ", "warnings": ["Cu₂CdGeTe₄'s bare levels, and so the dipole, are those of its partly filled plane, and may be far from a real surface's. So may the line-up, where the crystals hardly bond.", "The joined cell has next to no gap in r²SCAN, so the offsets depend on how the states there are filled.", "The joined cell has rearranged, moving an atom of Cu in Cu₂CdGeTe₄ by 1.4 Å, and another search could end elsewhere.", "Alone, the slab of Ge has rearranged, moving an atom of Ge by 1.2 Å, much as in the joined cell. Its bare levels are that slab's, and the work is measured against it.", "Alone, the slab of Cu₂CdGeTe₄ has rearranged, moving an atom of Cu by 1.2 Å. Its bare levels are that slab's, and the work is measured against it."]}, "run_times": ["structure search with the learned potential PET-MAD and D3 (154 atoms): 335 s on 16 vCPUs (AMD EPYC).", "r²SCAN+rVV10 potentials and edges of a bulk crystal in our DFT code, 2 runs (2 to 8 atoms): 3 to 7 s each on 16 vCPUs (AMD EPYC).", "HSE06 band edges of a bulk crystal in our DFT code, 2 runs (2 to 8 atoms): 4 to 37 s each on 16 vCPUs (AMD EPYC).", "r²SCAN+rVV10 relaxation of a slab in our DFT code, 3 runs (64 to 154 atoms): 60 to 521 s each on 16 vCPUs (AMD EPYC, Intel Xeon).", "r²SCAN+rVV10 single point of a slab in our DFT code (154 atoms): 532 s on 60 vCPUs (Intel Xeon).", "r²SCAN+rVV10 single point of a slab in our DFT code, 2 runs (64 to 90 atoms): 113 to 138 s each on 16 vCPUs (AMD EPYC, Intel Xeon)."]}